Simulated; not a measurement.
{"formula": "CsTiSe3", "space_group": "P-1", "property": "effective masses", "method": {"name": "r²SCAN+rVV10 without spin–orbit coupling or phonons, as the bare bands' conductivity masses, averaged over each edge's carriers at 300 K", "program": "The DFT code and BoltzTraP2 26.3.1", "known_error": "In our tests against HSE06 with spin–orbit coupling, r²SCAN's mean masses were 8% off for the electrons of 12 semiconductors and 13% off for the holes of nine, which were mostly too light."}, "notes": ["A carrier's mass is the harmonic mean over directions.", "The distance to the next band is the least at one k-point, among the states within 0.1 eV of the edge.", "Values are capped at 50 mₑ. A heavier mass is only rough, and the interpolation's noise can make it far too light.", "Coordinates of k are in the reciprocal axes of the conventional cell."], "caution": "The crystal's structure or ground state is in some doubt; see the notes after the results.", "values": {"electron_mass_mₑ": 1.5, "electron_masses_by_direction_mₑ": {"at 6° from a": 0.73, "at 12° from the normal to the ab plane": 1.5, "normal to the ac plane": "over 50"}, "electron_density_of_states_mass_mₑ": 3.4, "effective_density_of_conduction_states_at_300_K_per_cm3": 1.6e+20, "conduction_bottom_at": "zone-boundary point k = (0.5, 0, −0.5)", "distance_to_the_next_conduction_band_eV": 0.22, "hole_mass_mₑ": 1.2, "hole_masses_by_direction_mₑ": {"at 15° from [101]": 0.59, "at 10° from b": 1.6, "at 20° from [11−1]": 6.8}, "hole_density_of_states_mass_mₑ": 1.6, "effective_density_of_valence_states_at_300_K_per_cm3": 5.1e+19, "valence_top_at": "zone-boundary point k = (0.5, −0.5, 0)", "distance_to_the_next_valence_band_eV": 0.25}, "structure": {"cell": {"a": 6.605, "b": 6.875, "c": 8.066, "alpha": 91.42, "beta": 114.04, "gamma": 110.29}, "sites": [["Cs", "2i", 0.2246, 0.163, 0.3858], ["Ti", "2i", 0.2227, 0.507, 0.9326], ["Se", "2i", 0.1944, 0.6066, 0.6269], ["Se", "2i", 0.219, 0.6789, 0.2014], ["Se", "2i", 0.3507, 0.2177, 0.9789]], "relaxed_in": "r²SCAN+rVV10", "starting_structure": "a guess, made by putting other elements into another crystal's structure, and relaxing or resizing it with learned potentials"}, "ground_state": {"method": "r²SCAN+rVV10", "program": "dft", "energy_above_hull_meV_per_atom": 10, "magnetic_order": "none"}, "notes_on_the_results": {"notes": ["Electrons, whose edge lies at the zone-boundary point k = (0.5, 0, −0.5): 0.73 mₑ at 6° from a, 1.47 at 12° from the normal to the ab plane and 60 normal to the ac plane, with a harmonic mean of 1.45. Their density-of-states mass, with all bands and valleys, is 3.38 mₑ. At the edge's own wavevector, the next band lies 0.43 eV higher. Among the states within 0.1 eV of the edge, that vertical distance falls to about 0.22 eV.", "The remaining notes are on the crystal's structure and ground state.", "The crystal's relaxation moved far from the starting structure.", "At its size, the gap in r²SCAN+rVV10 is typically 20 to 40% too narrow, by our tests, and can be under half the real one."]}, "run_times": {"this_property": ["r²SCAN+rVV10 single point with band energies, 6 runs (10 atoms, 80 k-points): from 4 s (bands at 1 k-point) to 36 s (bands at 320 k-points) on 16 vCPUs, summing to 2.4 min.", "BoltzTraP2, band interpolation and Boltzmann transport (10 atoms, 5 bands, 628 irreducible k-points): 9 s on 4 vCPUs (AMD EPYC).", "Together these used 39 vCPU-minutes."]}}